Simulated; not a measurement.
{"material": "amorphous Si₇₃Al₂₇ oxynitride with 19% N", "family": "silicate, aluminate and oxynitride glasses", "design": {"Al": 27, "Mg": 0, "Sr": 0, "La": 0, "Y": 0, "Sc": 0, "Ta": 0, "Ti": 0, "nitrogen": 19}, "nominal_atomic_percent": {"Si": 27.0, "Al": 9.99, "O": 51.03, "N": 11.97}, "method": "One small cell of this glass, which a learned potential quenched from the melt. r²SCAN in the DFT code relaxed the atoms without spin, in a cell whose volume the potential had set, and HSE06 was run on the result. A gap lies between a cell's highest filled and lowest empty levels at Γ, so tail and defect states count. The formation energy is from the elements' crystals and O₂ and N₂ molecules, with no correction. The quench is many orders of magnitude faster than any real melt's, and the glass has no hydrogen or pores, so a deposited film may be denser or lighter. This composition may crystallise, unmix or lose nitrogen when it is really melted.", "check_against_measurements": "None of these values has been checked against measurements.", "atoms_in_the_cell": {"Al": 8, "N": 10, "O": 41, "Si": 22}, "shows_crystalline_order": false, "formation_energy_ev_per_atom": -2.512, "r2scan_gap_ev": 3.994, "hse06_gap_ev": 5.0, "relaxation": {"converged": true, "steps": 6, "energy_change_ev": -0.086, "largest_force_left_ev_per_angstrom": 0.041}, "structure_from_the_learned_potential": {"cubic_cell_side_angstrom": 10.223, "positions_angstrom": {"Al": [[2.454, 5.911, 7.573], [3.545, 5.652, 0.663], [5.325, 6.566, 2.829], [7.876, 3.808, 3.475], [5.196, 9.417, 0.706], [2.486, 8.003, 1.953], [9.534, 8.757, 1.309], [9.149, 6.661, 5.576]], "N": [[5.148, 9.04, 5.871], [7.396, 10.018, 4.625], [2.431, 9.812, 5.615], [6.183, 3.547, 4.202], [7.817, 4.866, 1.887], [3.98, 1.773, 6.722], [7.518, 9.676, 7.584], [5.029, 6.174, 4.716], [7.01, 7.404, 2.872], [5.294, 4.263, 7.01]], "O": [[9.365, 5.565, 6.926], [6.527, 1.972, 7.968], [8.851, 9.195, 10.037], [3.27, 9.467, 0.967], [1.216, 0.231, 9.583], [7.705, 7.643, 5.769], [6.396, 5.296, 9.446], [8.354, 1.669, 6.216], [4.518, 1.066, 4.286], [5.405, 6.861, 7.348], [4.632, 2.429, 2.069], [4.515, 2.965, 9.279], [8.614, 9.521, 2.494], [3.008, 7.2, 6.255], [9.604, 6.874, 1.807], [2.892, 4.032, 0.77], [2.422, 7.89, 3.687], [4.041, 7.158, 1.712], [3.772, 5.787, 8.966], [2.483, 4.32, 6.809], [0.446, 7.606, 5.403], [8.609, 2.261, 3.675], [1.789, 6.503, 0.99], [0.959, 2.791, 9.51], [6.268, 8.488, 9.829], [8.454, 7.295, 8.521], [1.075, 6.724, 8.197], [5.18, 0.766, 0.041], [9.794, 5.497, 9.772], [6.572, 3.035, 0.55], [0.5, 4.191, 1.547], [5.833, 9.606, 2.318], [0.867, 1.171, 7.268], [3.856, 3.597, 4.683], [10.132, 0.39, 4.843], [8.746, 5.561, 4.119], [9.028, 1.46, 8.767], [5.228, 5.192, 1.509], [1.779, 2.224, 5.184], [1.806, 1.648, 1.456], [1.012, 9.164, 1.589]], "Si": [[0.428, 1.43, 8.783], [7.866, 1.134, 7.664], [6.987, 9.075, 6.016], [4.899, 2.52, 3.662], [1.566, 3.152, 0.774], [7.695, 8.656, 9.033], [0.332, 5.706, 0.944], [8.235, 6.28, 2.689], [4.084, 0.248, 5.663], [1.94, 8.157, 5.185], [8.613, 1.03, 4.726], [6.594, 4.641, 0.742], [5.263, 4.557, 5.249], [1.192, 0.795, 5.73], [2.917, 3.009, 5.988], [5.138, 2.274, 0.469], [5.086, 2.642, 7.757], [4.712, 7.358, 5.95], [7.165, 9.151, 3.091], [5.308, 5.514, 8.245], [9.723, 6.286, 8.324], [1.887, 0.143, 0.821]]}}, "structure_relaxed_by_dft": {"cubic_cell_side_angstrom": 10.223, "positions_angstrom": {"Al": [[2.447, 5.898, 7.578], [3.547, 5.668, 0.662], [5.338, 6.559, 2.827], [7.9, 3.798, 3.468], [5.23, 9.43, 0.705], [2.486, 8.019, 1.959], [9.54, 8.79, 1.315], [9.124, 6.642, 5.6]], "N": [[5.151, 9.028, 5.867], [7.392, 10.031, 4.629], [2.415, 9.802, 5.613], [6.183, 3.549, 4.168], [7.803, 4.875, 1.894], [3.977, 1.764, 6.728], [7.528, 9.678, 7.578], [5.048, 6.167, 4.722], [7.008, 7.423, 2.875], [5.285, 4.244, 7.004]], "O": [[9.351, 5.532, 6.933], [6.521, 1.954, 7.964], [8.881, 9.169, 10.025], [3.276, 9.475, 0.973], [1.204, 0.248, 9.594], [7.677, 7.632, 5.768], [6.391, 5.279, 9.438], [8.365, 1.693, 6.22], [4.533, 1.048, 4.292], [5.411, 6.843, 7.355], [4.617, 2.404, 2.059], [4.527, 2.968, 9.277], [8.617, 9.539, 2.498], [3.013, 7.193, 6.25], [9.603, 6.884, 1.83], [2.872, 4.06, 0.745], [2.416, 7.88, 3.694], [4.043, 7.166, 1.718], [3.772, 5.772, 8.956], [2.462, 4.305, 6.812], [0.429, 7.6, 5.428], [8.638, 2.255, 3.677], [1.781, 6.523, 0.978], [0.948, 2.808, 9.51], [6.302, 8.499, 9.841], [8.439, 7.287, 8.488], [1.064, 6.704, 8.185], [5.184, 0.766, 0.006], [9.78, 5.524, 9.781], [6.58, 3.024, 0.578], [0.501, 4.21, 1.549], [5.846, 9.649, 2.313], [0.875, 1.198, 7.268], [3.864, 3.584, 4.682], [10.123, 0.38, 4.871], [8.731, 5.563, 4.119], [9.025, 1.456, 8.777], [5.224, 5.193, 1.5], [1.785, 2.212, 5.165], [1.829, 1.67, 1.444], [1.018, 9.193, 1.613]], "Si": [[0.423, 1.441, 8.784], [7.879, 1.138, 7.657], [7.003, 9.078, 6.015], [4.894, 2.501, 3.651], [1.554, 3.169, 0.77], [7.715, 8.654, 9.025], [0.325, 5.723, 0.95], [8.226, 6.29, 2.694], [4.072, 0.231, 5.665], [1.922, 8.142, 5.194], [8.612, 1.037, 4.74], [6.588, 4.63, 0.741], [5.266, 4.544, 5.239], [1.185, 0.799, 5.733], [2.919, 2.999, 5.993], [5.152, 2.264, 0.457], [5.086, 2.626, 7.759], [4.715, 7.349, 5.964], [7.169, 9.17, 3.086], [5.303, 5.49, 8.242], [9.708, 6.279, 8.315], [1.893, 0.154, 0.822]]}}, "run_times": ["a learned potential's quench at 7 K/ps in LAMMPS, 4 melts to a run, 4 runs (400 atoms): 3,718 to 4,152 s each on 4 vCPUs (Intel Xeon).", "a learned potential's quench of 6 small cells in LAMMPS (81 atoms): 399 s on 4 vCPUs (AMD EPYC).", "r²SCAN relaxation, 6 runs (79 to 81 atoms): 15 to 29 s each on 16 vCPUs (AMD EPYC, Intel Xeon).", "r²SCAN single point, 6 runs (79 to 81 atoms): 5 to 9 s each on 16 vCPUs (AMD EPYC, Intel Xeon).", "HSE06 single point, 6 runs (79 to 81 atoms): 12 to 14 s each on 16 vCPUs (AMD EPYC)."]}